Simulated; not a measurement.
{"formula": "RaAu2F12", "space_group": "P-4m2", "property": "Bader charges", "method": {"name": "r²SCAN+rVV10, with Bader's analysis of the density", "program": "our DFT code", "known_error": "In our tests on over 100 crystals, our DFT code's and VASP's mean charges of an element differed by 0.01 e in the median, and by about 0.3 e at most, in perchlorates, where our DFT code's match a calculation with all the electrons."}, "notes": ["Sites are numbered by element in the order of the structure's list, and are given only where an element's atoms differ by 0.05 e or more.", "A Bader charge is not an oxidation state: in a salt it's usually smaller, and in an alloy it also counts how the atoms share the space.", "Our own script averages the atoms' charges, and gives any maximum of the density on a bond between two like atoms of a non-metal or metalloid to those atoms.", "The values leave out spin–orbit coupling.", "The remaining notes are on the crystal's structure and ground state.", "Rough estimates, from structures that learned potentials relaxed, put some other structures of this formula higher, and DFT didn't calculate them.", "Nearly all the compounds of Ra from which the hull is built are copies of like elements' compounds, so a missing competing phase is likelier than usual.", "In our tests on compounds of Rh, Ir, Pd, Pt or Au with oxygen or a halogen, the gap in r²SCAN+rVV10 was typically 30 to 50% narrower than HSE06's, which may itself be too wide."], "values": {"mean_charges_e": {"Ra": 1.81, "Au": 2.18, "F": -0.52}, "charges_of_unlike_sites_e": {"F1": -0.55, "F2": -0.45, "F3": -0.52}, "mean_basin_volumes_Å3": {"Ra": 27.9, "Au": 11.4, "F": 15.1}}, "structure": {"cell": {"a": 6.309, "c": 6.537}, "sites": [["Ra", "1a", 0, 0, 0], ["Au", "2g", 0, 0.5, 0.2917], ["F", "2g", 0, 0.5, -0.0033], ["F", "2g", 0, 0.5, 0.5809], ["F", "8l", 0.206, 0.2779, 0.2835]], "relaxed_in": "r²SCAN+rVV10", "starting_structure": "a guess, made by putting other elements into another crystal's structure, with its cell estimated from like compounds, by learned potentials and a fit to DFT's volumes"}, "ground_state": {"method": "r²SCAN+rVV10", "program": "our DFT code", "energy_above_hull_meV_per_atom": 0, "magnetic_order": "none"}, "notes_on_the_results": {"notes": ["The basins leave out 11% of the cell, where the density is under 0.001 electrons per bohr³."]}, "run_times": {"this_property": ["Our DFT code, r²SCAN+rVV10 single point with Bader charges (15 atoms, 150 k-points): 55 s on 4 vCPUs (Intel Xeon)."]}}